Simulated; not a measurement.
{"reaction": "Zn(CH3)2 + HI → Zn(CH3)I + CH4", "what": "Protolysis in the gas: the I of HI takes the place of CH3 on Zn, and that leaves with its H.", "about": "One reaction of two uncharged molecules in the gas. The first is a precursor for atomic layer or chemical vapour deposition, a fragment of one or the product of its earlier exchanges, and the other a co-reactant, etchant, by-product or radical that it may meet. Such reactions run where doses overlap, and are only analogues of those on a surface. The reaction was listed by rule, so the same pair may react faster in another way, and its molecules may never have been made. Each is taken as a monomer, though some, such as BH3 and many of Al's, dimerise. Formulas show which atoms are joined, and no multiple bonds.", "method": {"program": "PySCF 2.15.1, in Gaussian basis sets with density fitting. Elements beyond Kr have scalar-relativistic core potentials, and lighter ones no relativity.", "search": "The learned potential OrbMol-v2 searched each molecule's shapes, conformers and spins. It sought the path from random guesses with the bonds half made, and by drawing the free molecules together, and followed each saddle down on both sides. Isomers of one complex are taken to interconvert freely.", "structures": "The lowest few forms of each molecule and the lowest path's saddles were relaxed in ωB97X-D3(BJ), in def2-TZVP with def2-SVP on C and H. So were that path's intermediates, and the reactants' complex and the deepest one where the potential binds them by over 34 kJ/mol, in one whole spin. That functional also gave the harmonic vibrations (by finite differences), the dipoles, the Mayer bond orders and the Hirshfeld charges, whose free atoms are spherical, spin-restricted Hartree–Fock ones.", "energies": "Single points on those structures in def2-TZVPD, with no counterpoise correction. ωB97M-V is the main method, and each molecule has the spin that is lowest in it. Open shells are unrestricted, and so is a singlet saddle, pair's complex or molecule with a partly filled d shell, where ωB97X-D3(BJ) finds that lower. Those states were tested for stability only in that functional, from which the others start. The d⁰ molecules of Cr, Ru and Os were tested too, unless a doubt says otherwise, but are taken as open shells only where all four functionals prefer that by 8 kJ/mol or more, since exact exchange favours it. Other singlet molecules are restricted and untested. r²SCAN has no exact exchange, and usually puts barriers too low. Spin–orbit coupling is left out, but for the levels of free O, OH and halogen atoms, which are from separate first-order PBE0 runs in our DFT code.", "CCSD(T)": "On restricted Hartree–Fock orbitals with a frozen core, in def2-TZVPP, plus MP2's change on going to def2-QZVPP. It isn't extrapolated to a complete basis. Transition metals' outer s and p shells, and the d shells of Ga to Br and In to I, are correlated in these valence bases with no counterpoise correction, which overbinds their saddles and complexes (by up to 26 kJ/mol, or 39%, in a few tests in MP2).", "thermal_terms": "Ideal gases at 1 bar, of rigid rotors with unscaled harmonic vibrations, each in one conformer. The entropy of modes under about 100 cm⁻¹ is damped by Grimme's formula. All the methods share these terms.", "rates": "Transition-state theory from the free reactants over each saddle, with Eckart's tunnelling. That is in series with their meeting, as hard spheres 5 Å across, and with the products' parting, by detailed balance with such a meeting (or for a single product, with its falling apart at kT/h). They're forward rates, in the limit of high pressure, with any complex in a steady state. An error of 10 kJ/mol changes one eightfold at 300 °C. The shared entropies' error can be tenfold too, and isn't in the spread."}, "known_errors": ["Against measurements on small molecules, ωB97M-V missed three of our five marks. Its reaction enthalpies are off by 7 kJ/mol on average (8%) in 27 cases with no transition metal, which passed, and by 20 (24%) in 14 with one, which missed. Its 16 rates of abstraction are off threefold on average, which passed. Its 12 other rates are off twentyfold, and their changes between like cases by 106%, which missed. The worst are its only two of transition metals: Ti(NMe2)4 with NH3 is ten million times too slow, for no known reason, and Fe(CO)4 with H2, which changes spin, 20,000 times too fast. Its 20 activation energies are off by 7 kJ/mol (42%), which missed. In that order CCSD(T), which lacks that Ti case, is off by 6%, 16%, elevenfold, eightfold and 21%. Four more cases have no calculated rate. Nearly all the rates are of silanes and germanes, and none is of Mo, W, Ru, Rh or Ir, nor of an exchange between centres, a silylation, an addition to an oxo or a transfer of O.", "In 47 random cases with a rate, most of them small, a separate search from other random starts gave one over ten times higher in 1 (2%), by 300,000 times, and over ten times lower in 2.", "DFT refines only the potential's lowest saddle for a stage, unless that fails. "], "molecules": {"Zn(CH3)2": {"spin": "singlet", "reacting_bonds": ["Zn–C 1.94 Å, order 1.01"], "charges_e": ["Zn +0.48"], "dipole_D": 0.0, "symmetry_number": 6}, "HI": {"spin": "singlet", "reacting_bonds": ["H–I 1.61 Å, order 0.99"], "dipole_D": 0.51, "symmetry_number": 1}, "Zn(CH3)I": {"spin": "singlet", "reacting_bonds": ["Zn–I 2.42 Å, order 1.10"], "charges_e": ["Zn +0.45"], "dipole_D": 2.06, "symmetry_number": 3}, "CH4": {"spin": "singlet", "reacting_bonds": ["H–C 1.10 Å, order 1.00"], "dipole_D": 0.0, "symmetry_number": 12}}, "reaction_enthalpy_at_298_K_kJ_mol": {"ωB97M-V": -173.5, "PW6B95-D3(BJ)": -180.6, "PBE0-D3(BJ)": -177.6, "r²SCAN-D4": -176.5, "CCSD(T)": -171.9, "range": "8.7 kJ/mol, 5% of their mean size", "signs": "agree"}, "of_which_zero_point_kJ_mol": 13.4, "reaction_entropy_at_298_K_J_mol_K": -14.6, "ωB97M-V_reaction_free_energy_at_1_bar_kJ_mol": {"100 °C": -168.1, "200 °C": -166.6, "300 °C": -164.8, "400 °C": -162.9}, "paths": [{"whole_spin": "singlet", "tries": 192, "path": "The lowest found. A lower one may exist.", "stages": [{"saddle_between": "the reactants' complex and the products' complex, by descents in DFT", "imaginary_mode_cm-1": "818i", "enthalpy_over_the_free_reactants_at_298_K_kJ_mol": {"ωB97M-V": 35.5, "PW6B95-D3(BJ)": 25.9, "PBE0-D3(BJ)": 14.4, "r²SCAN-D4": 8.9, "CCSD(T)": 28.0, "range": "26.6 kJ/mol, 118% of their mean size", "signs": "agree"}, "of_which_zero_point_kJ_mol": 0.8, "entropy_at_298_K_J_mol_K": -127.3, "parting": ["Zn–C 2.04 Å, order 0.76", "H–I 1.80 Å, order 0.61"], "forming": ["Zn–I 2.91 Å, order 0.32", "H–C 1.66 Å, order 0.20"], "other_bonds_between_the_two": ["Zn–H 1.89 Å, order 0.13"], "charge_on_the_first_reactants_atoms_e": 0.12, "structure_Å": "Zn 0.00 0.00 0.00; C 1.85 0.49 0.32; H 2.11 0.30 1.37; H 2.55 -0.08 -0.31; H 2.00 1.56 0.12; C -1.57 -1.02 -0.82; H -1.40 -0.87 -1.90; H -2.66 -0.91 -0.67; H -1.33 -2.06 -0.56; I -1.98 1.51 1.51; H -1.86 0.19 0.29"}]}], "rates": {"°C": [100, 200, 300, 400], "log10_rate_constant_cm3_per_molecule_and_s": {"ωB97M-V": [-17.9, -16.8, -16.0, -15.4], "PW6B95-D3(BJ)": [-16.5, -15.7, -15.1, -14.7], "PBE0-D3(BJ)": [-14.9, -14.4, -14.1, -13.8], "r²SCAN-D4": [-14.2, -13.8, -13.6, -13.4], "CCSD(T)": [-16.8, -15.9, -15.3, -14.8], "range": [3.7, 3.0, 2.4, 2.0]}, "ωB97M-V_log10_chance_per_collision": [-8.4, -7.3, -6.6, -6.0], "ωB97M-V_limited_at_300_°C_by": "a saddle", "ωB97M-V_tunnelling_factor_at_the_highest_saddle": [1.6, 1.3, 1.2, 1.1]}, "run_times": ["search over shapes, conformers and spins, with the learned potential OrbMol-v2, 4 runs (2 to 9 atoms): 7 to 21 s each on 4 vCPUs (AMD EPYC, Intel Xeon).", "ωB97X-D3(BJ) relaxations and vibrations, and single points in four functionals, in PySCF, 4 runs (2 to 9 atoms): 11 to 146 s each on 4 vCPUs (AMD EPYC).", "search for a reaction's path, with the learned potential OrbMol-v2, 2 runs (11 atoms): 228 to 406 s each on 16 vCPUs (AMD EPYC).", "ωB97X-D3(BJ) saddle search and vibrations, and single points in four functionals, in PySCF (11 atoms): 675 s on 8 vCPUs (AMD EPYC).", "CCSD(T) in a triple-zeta basis, and MP2 in that and a quadruple-zeta one, in PySCF (11 atoms): 794 s on 16 vCPUs (AMD EPYC).", "CCSD(T) in a triple-zeta basis, and MP2 in that and a quadruple-zeta one, in PySCF, 2 runs (6 to 9 atoms): 212 to 268 s each on 8 vCPUs (AMD EPYC, Intel Xeon).", "CCSD(T) in a triple-zeta basis, and MP2 in that and a quadruple-zeta one, in PySCF, 2 runs (2 to 5 atoms): 5 to 7 s each on 4 vCPUs (AMD EPYC)."]}